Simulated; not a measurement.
{"formula": "MnPd4Au", "space_group": "Cmmm", "property": "Bader charges", "method": {"name": "r²SCAN, with Bader's analysis of the density", "program": "our DFT code", "known_error": "In our tests on over 100 crystals, our DFT code's and VASP's mean charges of an element differed by 0.01 e in the median, and by about 0.3 e at most, in perchlorates, where our DFT code's match a calculation with all the electrons."}, "notes": ["A Bader charge is not an oxidation state: in a salt it's usually smaller, and in an alloy it also counts how the atoms share the space.", "Our own script averages the atoms' charges, and gives any maximum of the density on a bond between two like atoms of a non-metal or metalloid to those atoms.", "Electrons between the atoms, as in an electride, count as an atom's unless the density has a maximum there.", "The values leave out spin–orbit coupling.", "The remaining notes are on the crystal's structure and ground state.", "r²SCAN can give a metal moments that are too large, or that the real one lacks, and can choose the wrong order."], "structure": {"cell": {"a": 3.947, "b": 11.729, "c": 3.967}, "sites": [["Mn", "2a", 0, 0, 0], ["Pd", "4i", 0, 0.3347, 0], ["Pd", "4j", 0, 0.167, 0.5], ["Au", "2c", 0.5, 0, 0.5]], "relaxed_in": "r²SCAN", "starting_structure": "a guess, made by putting other elements into another crystal's structure, and relaxing or resizing it with learned potentials"}, "values": {"mean_charges_e": {"Mn": 1.03, "Pd": -0.15, "Au": -0.45}, "mean_basin_volumes_Å3": {"Mn": 10.7, "Pd": 15.7, "Au": 18.2}}, "ground_state": {"method": "r²SCAN", "program": "our DFT code", "energy_above_hull_meV_per_atom": 4, "magnetic_order": "antiferromagnetic"}, "run_times": {"this_property": ["Our DFT code, r²SCAN single point with Bader charges (12 atoms, 540 k-points, spin-polarised): 30 s on 16 vCPUs (AMD EPYC)."]}}